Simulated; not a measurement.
{"series": "Adsorption of oxidants on Si₀.₅Ge₀.₅(100)-(2×1), with one Cl on each dimer atom", "what_changes": "the oxidant", "about": "These values are gathered from the members' own records, and the series may have further members that aren't given here. A pair of members is compared in the methods that have both. The methods disagree on it if two put it in opposite orders, each by more than any stated margin, and it's otherwise too close to tell if one is within that margin. Signs are counted likewise. A percentage is null where the mean size is within the margin. Agreement between methods doesn't show that they're right.", "quantities": [{"quantity": "adsorption energy, in eV", "methods_and_checks": ["Plane-wave PAW DFT, with one adsorbate in a periodic slab's cell. A learned potential proposed the poses, r²SCAN+rVV10 relaxed the best, and the other functionals took its lowest structure, which they relaxed again on metals and left as it was elsewhere, so another form may be lower in them. Each value is for the lowest structure found in which the adsorbate stays whole, counted from the clean slab and the free adsorbate, and is negative for binding. A member that reacted in every start, or in effect in its lowest structure, is missing. Reactions weren't searched for and no barrier was calculated, so a member with no remark on a lower product may be only metastable too. Members can also differ in their cell, as each one's coverage shows, and unlike surfaces in their slab's thickness and in how fully they're ended."], "members": [{"member": "H2O", "note": "0.8 per nm²; hydrogen-bonded, reaching below the outermost atoms; its class is unchecked against measurements", "r²SCAN+rVV10": -0.53, "rev-vdW-DF2": -0.45, "RPBE-D3": -0.34, "HSE06-D3": -0.45, "ωB97M-V": -0.57}, {"member": "H2O2", "note": "0.8 per nm²; hydrogen-bonded, reaching below the outermost atoms; the search also met a lower product of a reaction, at -4.40 eV in r²SCAN+rVV10; its class is unchecked against measurements", "r²SCAN+rVV10": -0.4, "rev-vdW-DF2": -0.28, "RPBE-D3": -0.06, "HSE06-D3": -0.23, "ωB97M-V": -0.47}, {"member": "O2", "note": "0.8 per nm²; O bonded to the surface's Si at 1.67 Å, with 1 Ge–Si bond of the slab opened, reaching below the outermost atoms; the search also met a lower product of a reaction, at -7.48 eV in r²SCAN+rVV10; its class is unchecked against measurements", "r²SCAN+rVV10": -0.77, "rev-vdW-DF2": -1.03, "RPBE-D3": -0.39, "HSE06-D3": -0.43, "ωB97M-V": -0.9}, {"member": "O3", "note": "0.8 per nm²; O bonded to the surface's Si at 1.69 Å, with 1 Ge–Si bond of the slab opened; the search also met a lower product of a reaction, at -12.45 eV in r²SCAN+rVV10; its class is unchecked against measurements", "r²SCAN+rVV10": -1.52, "rev-vdW-DF2": -1.28, "RPBE-D3": -0.73, "HSE06-D3": -1.38, "ωB97M-V": -1.79}, {"member": "N2O", "note": "0.8 per nm²; no bond to the surface, reaching below the outermost atoms; the search also met a lower product of a reaction, at -4.22 eV in r²SCAN+rVV10; its class is unchecked against measurements", "r²SCAN+rVV10": -0.25, "rev-vdW-DF2": -0.13, "RPBE-D3": -0.04, "HSE06-D3": -0.17, "ωB97M-V": -0.33}, {"member": "CO2", "note": "0.8 per nm²; no bond to the surface; its class is unchecked against measurements", "r²SCAN+rVV10": -0.15, "rev-vdW-DF2": -0.12, "RPBE-D3": -0.13, "HSE06-D3": -0.14, "ωB97M-V": -0.15}], "agreement": {"margin": 0.05, "all methods": {"on_each_member's_sign": {"agree": 5, "disagree": 0, "too_close_to_tell": 1}, "on_each_pair's_order": {"agree": 11, "disagree": 2, "too_close_to_tell": 2}}, "rev-vdW-DF2 against r²SCAN+rVV10": {"on_each_member's_sign": {"agree": 6, "disagree": 0}, "on_each_pair's_order": {"agree": 14, "disagree": 0, "too_close_to_tell": 1}, "mean_difference": 0.055, "mean_absolute_difference_as_percent_of_the_mean_size": 23.5, "mean_absolute_difference_in_changes_between_members_as_percent_of_their_mean_size": 32.9}, "RPBE-D3 against r²SCAN+rVV10": {"on_each_member's_sign": {"agree": 5, "disagree": 0, "too_close_to_tell": 1}, "on_each_pair's_order": {"agree": 11, "disagree": 2, "too_close_to_tell": 2}, "mean_difference": 0.322, "mean_absolute_difference_as_percent_of_the_mean_size": 53.3, "mean_absolute_difference_in_changes_between_members_as_percent_of_their_mean_size": 53.3}, "HSE06-D3 against r²SCAN+rVV10": {"on_each_member's_sign": {"agree": 6, "disagree": 0}, "on_each_pair's_order": {"agree": 13, "disagree": 0, "too_close_to_tell": 2}, "mean_difference": 0.137, "mean_absolute_difference_as_percent_of_the_mean_size": 22.7, "mean_absolute_difference_in_changes_between_members_as_percent_of_their_mean_size": 23.2}, "ωB97M-V against r²SCAN+rVV10": {"on_each_member's_sign": {"agree": 6, "disagree": 0}, "on_each_pair's_order": {"agree": 15, "disagree": 0}, "mean_difference": -0.0983, "mean_absolute_difference_as_percent_of_the_mean_size": 16.3, "mean_absolute_difference_in_changes_between_members_as_percent_of_their_mean_size": 19.1}}}]}